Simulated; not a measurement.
{"material": "Fm-3m La(111) on F-43m SiGe(110)", "family": "metals on semiconductors and insulators", "design": {"substrate": "SiGe", "film": "La Fm-3m", "fit": 1}, "method": "One abrupt interface between two stoichiometric slabs in vacuum, at 0 K, with the film strained to the substrate. Indices are on the axes of each space group's standard setting. Each crystal was relaxed beforehand in r²SCAN+rVV10 in VASP. The learned potential PET-MAD ranked its faces and endings, and with D3 chose the arrangement, and but for magnetic metals and some other magnets set the film's thinning and inner displacements and each slab's far face, which DFT holds as they are. r²SCAN+rVV10 in our DFT code (PAW, 480 eV, dipole correction) relaxed up to 6 Å on each side of the interface, and the same atoms of each slab alone, for up to three pairs of endings. The values are those of the pair with the highest work of separation less the cost of its two cuts, which is the potential's less what the bare slabs gain in DFT. Band edges are those of the unstrained bulk crystals in HSE06, plus any spin–orbit shift from r²SCAN in VASP, lined up by the atoms' potentials in each slab's middle, and followed to the interface along any field there.", "check_against_measurements": {"summary": "The barriers were compared with published measurements on 249 pairs, whatever face was measured and with a pair's two barriers related by its measured gap, and were 0.45 eV off for electrons and 0.53 for holes (root mean square), with the largest misses on wide gaps. Their differences between two substrates under one metal beat predicting none, though for electrons only narrowly without the gaps of over 5 eV, but those between two metals on one substrate didn't: they were 0.44 eV off against 0.38, though 70% of those measured at 0.2 eV or more had the right sign. The works were compared with those of 62 pairs, mostly from liquid drops on ceramics or glass and then raised by 28% (the median by which the solid metals' calculated surface energies exceed their liquids' measured surface tensions), and were 0.76 J/m² too high on average, most of all on nitrides, SiC and diamond, and their differences were worse than predicting none (1.04 against 0.54 J/m²). The dipole is unchecked. Where two metals' barriers were calculated to differ by 0.65 eV or more, the measured difference was typically a third of that, so a ranking of metals is the calculation's, and may not hold in real contacts. The 25 electron barriers that were calculated at 0.6 eV or less, with 1.5 eV or more for holes, were 0.5 eV too low on average. About a fifth of the library was added after this comparison: most of its magnets, ordered alloys and semimetals, every crystal of over 24 atoms, and those with Pr, Nd or a noble gas. Eleven electron barriers with those metals, seven of them Cr's, were then 0.77 eV off, or 0.43 without Cr on BN, which was 2.2 eV too low. Three more were stopped unfinished.", "properties": {"electron barrier": {"bar": "missed, with an error in a change of substrate of 0.63 eV, against a bar of 0.40 and 1.31 for predicting no change", "least_change_taken_as_resolved": "0.65 eV"}, "hole barrier": {"bar": "missed, with an error in a change of substrate of 0.80 eV, against a bar of 0.40 and 1.71 for predicting no change", "least_change_taken_as_resolved": "0.8 eV"}}, "failed": {"a barrier's change between two metals on one substrate": "an error of 0.44 eV, against a bar of 0.40 and 0.38 for predicting no change", "work of separation": "an error in a change of 1.04 J/m², against a bar of 0.45 and 0.54 for predicting no change"}}, "known_limit": "Against measurements of liquid metals on crystals with a gap, this method's works of separation did worse than predicting no change. They are those of ideal, clean faces, and can be many times the measured ones, above all on diamond, SiC and nitrides. Our DFT code often warns that a k-mesh, which is shifted off Γ, lacks the crystal's symmetry. For 107 bulk crystals with that warning, the HSE06 gaps were within 0.1 eV of VASP's. Its effect on the slabs is untested.", "warnings": ["Nothing tests how far the two crystals would react in time, or whether this interface could be grown. Other faces, endings or oxygen contents can give very different values."], "caution": "Some of these results are doubtful; see the notes after them.", "substrate": {"formula": "SiGe", "space_group": "F-43m", "lattice_lengths_A": [5.53, 5.53, 5.53], "face": "(110)", "cells_in_the_ending": 1, "outer_planes_before_relaxing": "SiGe, SiGe at 2.0 Å", "on_the_relaxed_bare_face": "each element's outermost atom lies at a depth of 0.0 Å for Ge and 0.8 Å for Si", "hse06_gap_eV": 1.01, "r2scan_rvv10_gap_without_spin_orbit_coupling_eV": 0.72, "spin_orbit_coupling_included": true, "bare_ionisation_energy_eV": 5.17, "bare_electron_affinity_eV": 4.17}, "film": {"formula": "La", "space_group": "Fm-3m", "lattice_lengths_A": [5.255, 5.255, 5.255], "face": "(111)", "cells_in_the_ending": 1, "outer_planes_before_relaxing": "La, La at 3.0 Å", "note": "The lattice lengths are the unstrained crystal's, and the bare levels the strained film's.", "bare_work_function_eV": 3.39}, "fit": "11 cells of La(111) on 6 of SiGe(110), with [2-31] along [1-1-1], in 129.8 Å² and 200 atoms; the film is strained by +2.6% and −3.8% in the plane and +0.9% along its normal", "values": {"electron_barrier_eV": 0.59, "hole_barrier_eV": 0.42, "work_of_separation_J_per_m2": 2.77, "shortest_distance_across_A": 2.82, "interface_dipole_eV": -1.36}, "standard_errors": {}, "definitions": {"electron_barrier_eV": "The substrate's conduction edge less the Fermi level.", "hole_barrier_eV": "The Fermi level less the substrate's valence edge.", "work_of_separation_J_per_m2": "The energy to part the interface into two relaxed slabs, with the film still strained.", "shortest_distance_across_A": "The shortest distance between an atom of the substrate and one of the film.", "interface_dipole_eV": "How far joining raises the film's levels against the substrate's, from where a common vacuum level puts them."}, "search": ["the learned potential PET-MAD, with D3's dispersion, relaxed 32 placings, and has a work of separation of 2.75 J/m² for this one", "SiGe ends, before relaxing and in one cell of its face, in SiGe, SiGe at 2.0 Å", "the far face of SiGe, away from the interface, is capped with hydrogen, which the count of atoms includes"], "other_endings": [], "bonding": "shortest distance across 2.82 Å (La–Ge, the film's atom first); contacts within 1.17 times their covalent radii and 0.7 Å of both atoms' shortest: La–Ge 17.0 per nm² at 2.82–3.51 Å, La–Si 15.4 per nm² at 2.83–3.45 Å", "structure": {"cell_A": [[7.821, 5.53, 0.0], [-7.821, 11.061, 0.0], [0.0, 0.0, 48.0]], "symbols": "Ge Si Ge Si Ge Si Ge Si Ge Si Ge Si Ge Si Ge Si Ge Si Ge Si Ge Si Ge Si H H Ge Si Ge Si Ge Si Ge Si Ge Si Ge Si Ge Si Ge Si Ge Si Ge Si Ge Si Ge Si H H Ge Si Ge Si Ge Si Ge Si Ge Si Ge Si Ge Si Ge Si Ge Si Ge Si Ge Si Ge Si H H Ge Si Ge Si Ge Si Ge Si Ge Si Ge Si Ge Si Ge Si Ge Si Ge Si Ge Si Ge Si H H Ge Si Ge Si Ge Si Ge Si Ge Si Ge Si Ge Si Ge Si Ge Si Ge Si Ge Si Ge Si H H Ge Si Ge Si Ge Si Ge Si Ge Si Ge Si Ge Si Ge Si Ge Si Ge Si Ge Si Ge Si H H La La La La La La La La La La La La La La La La La La La La La La La La La La La La La La La La La La La La La La La La La La La La", "substrate_atoms": 156, "positions_from_the_learned_potential_A": [[-1.95, 8.28, 8.46], [0.01, 6.93, 8.45], [-3.9, 5.53, 10.38], [-1.95, 9.68, 10.38], [-1.95, 8.3, 12.34], [-3.91, 6.91, 12.34], [3.91, 11.06, 14.29], [-1.96, 9.68, 14.29], [-1.96, 8.3, 16.25], [-3.91, 6.91, 16.25], [-3.91, 11.06, 18.2], [-1.96, 9.68, 18.2], [-1.96, 8.3, 20.16], [-3.91, 6.91, 20.16], [3.91, 11.06, 22.11], [-1.96, 9.68, 22.11], [-1.96, 8.3, 24.07], [-3.91, 6.91, 24.07], [3.86, 11.09, 26.06], [-1.96, 9.67, 26.07], [-2.11, 8.37, 28.11], [-3.93, 6.79, 28.15], [4.13, 10.65, 30.04], [-3.0, 9.72, 30.08], [-1.95, 9.17, 7.21], [0.01, 6.05, 7.24], [-1.95, 13.81, 8.46], [0.01, 12.46, 8.45], [-3.9, 11.06, 10.38], [5.87, 4.15, 10.38], [-1.95, 13.83, 12.34], [-3.91, 12.44, 12.34], [-3.91, 11.06, 14.29], [-1.96, 15.21, 14.29], [-1.96, 13.83, 16.25], [-3.91, 12.44, 16.25], [3.91, 5.53, 18.2], [-1.96, 15.21, 18.2], [-1.96, 13.83, 20.16], [-3.91, 12.44, 20.16], [-3.91, 11.06, 22.11], [-1.96, 15.21, 22.11], [-1.96, 13.83, 24.07], [-3.91, 12.44, 24.07], [-3.91, 11.05, 26.02], [-1.87, 15.16, 26.04], [-1.88, 13.78, 28.01], [-3.93, 12.58, 27.85], [-4.35, 11.82, 30.02], [5.76, 4.09, 29.98], [-1.95, 14.7, 7.21], [0.01, 11.58, 7.24], [1.96, 2.75, 8.46], [-3.9, 12.46, 8.45], [-7.81, 11.06, 10.38], [1.96, 4.15, 10.38], [1.96, 2.77, 12.34], [0.0, 1.38, 12.34], [0.0, 0.0, 14.29], [1.96, 4.15, 14.29], [1.96, 2.77, 16.25], [0.0, 1.38, 16.25], [-0.0, 5.53, 18.2], [1.96, 4.15, 18.2], [1.96, 2.77, 20.16], [-0.0, 1.38, 20.16], [0.0, 0.0, 22.11], [1.96, 4.15, 22.11], [1.96, 2.77, 24.07], [-0.0, 1.38, 24.07], [-7.75, 11.03, 26.0], [1.89, 4.22, 25.96], [1.94, 2.88, 27.89], [0.01, 1.41, 27.9], [7.52, 5.63, 29.86], [2.14, 4.38, 29.78], [1.96, 3.64, 7.21], [-3.9, 11.58, 7.24], [1.96, 8.28, 8.46], [3.92, 6.93, 8.45], [0.01, 5.53, 10.38], [1.96, 9.68, 10.38], [1.96, 8.3, 12.34], [0.0, 6.91, 12.34], [-0.0, 5.53, 14.29], [1.96, 9.68, 14.29], [1.96, 8.3, 16.25], [-0.0, 6.91, 16.25], [-0.0, 11.06, 18.2], [1.96, 9.68, 18.2], [1.96, 8.3, 20.16], [0.0, 6.91, 20.16], [-0.0, 5.53, 22.11], [1.96, 9.68, 22.11], [1.96, 8.3, 24.07], [0.0, 6.91, 24.07], [-0.07, 5.6, 26.03], [1.92, 9.68, 26.01], [1.96, 8.14, 27.82], [-0.1, 6.93, 28.05], [-0.03, 5.48, 29.99], [2.26, 9.07, 29.94], [1.96, 9.17, 7.21], [3.92, 6.05, 7.24], [1.96, 13.81, 8.46], [-3.9, 6.93, 8.45], [0.01, 11.06, 10.38], [-5.86, 9.68, 10.38], [-5.86, 8.3, 12.34], [0.0, 12.44, 12.34], [-0.0, 11.06, 14.29], [-5.87, 9.68, 14.29], [1.96, 13.83, 16.25], [-0.0, 12.44, 16.25], [-0.0, 16.59, 18.2], [-5.87, 9.68, 18.2], [1.96, 13.83, 20.16], [-0.0, 12.44, 20.16], [-0.0, 11.06, 22.11], [-5.87, 9.68, 22.11], [1.96, 13.83, 24.07], [-0.0, 12.44, 24.07], [-0.01, 11.08, 26.08], [-5.82, 9.62, 26.08], [-5.83, 8.35, 28.13], [0.13, 12.36, 28.15], [0.68, 10.89, 30.04], [-5.97, 10.04, 30.05], [-5.86, 9.17, 7.21], [-3.9, 6.05, 7.24], [5.87, 8.28, 8.46], [0.01, 1.4, 8.45], [3.92, 5.53, 10.38], [-1.95, 4.15, 10.38], [-1.95, 2.77, 12.34], [3.91, 6.91, 12.34], [3.91, 5.53, 14.29], [-1.96, 4.15, 14.29], [5.87, 8.3, 16.25], [3.91, 6.91, 16.25], [3.91, 11.06, 18.2], [-1.96, 4.15, 18.2], [5.87, 8.3, 20.16], [3.91, 6.91, 20.16], [3.91, 5.53, 22.11], [-1.96, 4.15, 22.11], [5.87, 8.3, 24.07], [3.91, 6.91, 24.07], [3.96, 5.43, 25.93], [-2.0, 4.21, 25.96], [-1.94, 2.75, 27.8], [3.97, 6.87, 27.78], [4.01, 5.79, 29.87], [-1.74, 3.73, 29.95], [-1.95, 3.64, 7.21], [0.01, 0.52, 7.24], [4.64, 9.46, 40.79], [5.2, 7.27, 38.07], [4.15, 8.98, 35.19], [-1.86, 5.16, 32.63], [3.93, 5.94, 40.79], [4.49, 3.75, 38.07], [3.63, 5.57, 35.23], [5.51, 6.97, 32.25], [0.37, 4.93, 40.79], [0.93, 2.74, 38.07], [0.19, 4.46, 34.92], [1.96, 6.53, 32.17], [-1.05, 14.49, 40.79], [-0.49, 12.3, 38.07], [-1.77, 13.98, 35.12], [-0.02, 15.2, 32.53], [3.22, 2.42, 40.79], [-4.04, 11.29, 38.07], [2.52, 1.86, 35.15], [3.84, 3.31, 32.25], [-0.34, 1.41, 40.79], [0.22, 15.82, 38.07], [-0.73, 1.24, 35.01], [0.78, 2.42, 31.36], [1.8, 11.97, 40.79], [2.36, 9.78, 38.07], [1.11, 11.95, 34.99], [-5.04, 7.5, 31.3], [-1.76, 10.97, 40.79], [-1.2, 8.78, 38.07], [-1.92, 10.55, 34.92], [-1.48, 12.3, 31.16], [-5.31, 9.96, 40.79], [-4.75, 7.77, 38.07], [-5.66, 9.38, 35.41], [-4.2, 10.38, 32.69], [1.09, 8.45, 40.79], [1.65, 6.26, 38.07], [0.42, 7.99, 34.96], [2.18, 10.16, 32.7], [-2.47, 7.45, 40.79], [-1.91, 5.26, 38.07], [-3.04, 7.13, 34.86], [-0.75, 8.37, 31.12]], "relaxed_positions_A": [[-1.95, 8.28, 8.46], [0.01, 6.93, 8.45], [-3.9, 5.53, 10.38], [-1.95, 9.68, 10.38], [-1.95, 8.3, 12.34], [-3.91, 6.91, 12.34], [3.91, 11.06, 14.29], [-1.96, 9.68, 14.29], [-1.96, 8.3, 16.25], [-3.91, 6.91, 16.25], [-3.91, 11.06, 18.2], [-1.96, 9.68, 18.2], [-1.96, 8.3, 20.16], [-3.91, 6.91, 20.16], [3.91, 11.06, 22.11], [-1.96, 9.68, 22.11], [-1.96, 8.3, 24.07], [-3.91, 6.91, 24.07], [3.86, 11.08, 26.05], [-1.96, 9.68, 26.07], [-2.08, 8.38, 28.12], [-3.92, 6.82, 28.11], [4.1, 10.7, 29.99], [-2.88, 9.73, 30.09], [-1.95, 9.17, 7.21], [0.01, 6.05, 7.24], [-1.95, 13.81, 8.46], [0.01, 12.46, 8.45], [-3.9, 11.06, 10.38], [5.87, 4.15, 10.38], [-1.95, 13.83, 12.34], [-3.91, 12.44, 12.34], [-3.91, 11.06, 14.29], [-1.96, 15.21, 14.29], [-1.96, 13.83, 16.25], [-3.91, 12.44, 16.25], [3.91, 5.53, 18.2], [-1.96, 15.21, 18.2], [-1.96, 13.83, 20.16], [-3.91, 12.44, 20.16], [-3.91, 11.06, 22.11], [-1.96, 15.21, 22.11], [-1.96, 13.83, 24.07], [-3.91, 12.44, 24.07], [-3.9, 11.07, 26.03], [-1.88, 15.17, 26.02], [-1.88, 13.81, 28.01], [-3.92, 12.58, 27.88], [-4.31, 11.82, 30.06], [5.84, 4.08, 30.0], [-1.95, 14.7, 7.21], [0.01, 11.58, 7.24], [1.96, 2.75, 8.46], [-3.9, 12.46, 8.45], [-7.81, 11.06, 10.38], [1.96, 4.15, 10.38], [1.96, 2.77, 12.34], [0.0, 1.38, 12.34], [0.0, 0.0, 14.29], [1.96, 4.15, 14.29], [1.96, 2.77, 16.25], [0.0, 1.38, 16.25], [0.0, 5.53, 18.2], [1.96, 4.15, 18.2], [1.96, 2.77, 20.16], [0.0, 1.38, 20.16], [0.0, 0.0, 22.11], [1.96, 4.15, 22.11], [1.96, 2.77, 24.07], [0.0, 1.38, 24.07], [-7.76, 11.04, 26.0], [1.9, 4.22, 25.97], [1.94, 2.88, 27.91], [0.01, 1.4, 27.9], [7.57, 5.71, 29.92], [2.11, 4.3, 29.85], [1.96, 3.64, 7.21], [-3.9, 11.58, 7.24], [1.96, 8.28, 8.46], [3.92, 6.93, 8.45], [0.01, 5.53, 10.38], [1.96, 9.68, 10.38], [1.96, 8.3, 12.34], [0.0, 6.91, 12.34], [0.0, 5.53, 14.29], [1.96, 9.68, 14.29], [1.96, 8.3, 16.25], [0.0, 6.91, 16.25], [0.0, 11.06, 18.2], [1.96, 9.68, 18.2], [1.96, 8.3, 20.16], [0.0, 6.91, 20.16], [0.0, 5.53, 22.11], [1.96, 9.68, 22.11], [1.96, 8.3, 24.07], [0.0, 6.91, 24.07], [-0.07, 5.59, 26.03], [1.93, 9.66, 26.03], [1.96, 8.12, 27.86], [-0.09, 6.89, 28.05], [-0.03, 5.5, 30.03], [2.23, 9.16, 29.94], [1.96, 9.17, 7.21], [3.92, 6.05, 7.24], [1.96, 13.81, 8.46], [-3.9, 6.93, 8.45], [0.01, 11.06, 10.38], [-5.86, 9.68, 10.38], [-5.86, 8.3, 12.34], [0.0, 12.44, 12.34], [0.0, 11.06, 14.29], [-5.87, 9.68, 14.29], [1.96, 13.83, 16.25], [0.0, 12.44, 16.25], [0.0, 16.59, 18.2], [-5.87, 9.68, 18.2], [1.96, 13.83, 20.16], [0.0, 12.44, 20.16], [0.0, 11.06, 22.11], [-5.87, 9.68, 22.11], [1.96, 13.83, 24.07], [0.0, 12.44, 24.07], [0.0, 11.08, 26.07], [-5.82, 9.65, 26.05], [-5.84, 8.38, 28.12], [0.11, 12.38, 28.11], [0.62, 10.96, 30.04], [-5.96, 10.05, 30.01], [-5.86, 9.17, 7.21], [-3.9, 6.05, 7.24], [5.87, 8.28, 8.46], [0.01, 1.4, 8.45], [3.92, 5.53, 10.38], [-1.95, 4.15, 10.38], [-1.95, 2.77, 12.34], [3.91, 6.91, 12.34], [3.91, 5.53, 14.29], [-1.96, 4.15, 14.29], [5.87, 8.3, 16.25], [3.91, 6.91, 16.25], [3.91, 11.06, 18.2], [-1.96, 4.15, 18.2], [5.87, 8.3, 20.16], [3.91, 6.91, 20.16], [3.91, 5.53, 22.11], [-1.96, 4.15, 22.11], [5.87, 8.3, 24.07], [3.91, 6.91, 24.07], [3.95, 5.45, 25.96], [-2.0, 4.19, 25.99], [-1.94, 2.73, 27.85], [3.97, 6.83, 27.85], [4.02, 5.7, 29.93], [-1.78, 3.77, 29.98], [-1.95, 3.64, 7.21], [0.01, 0.52, 7.24], [5.61, 10.73, 41.03], [6.17, 8.54, 38.3], [4.02, 9.09, 35.39], [-2.0, 5.33, 32.56], [4.9, 7.21, 41.03], [5.46, 5.02, 38.3], [3.51, 5.68, 35.34], [5.41, 7.0, 32.36], [1.34, 6.21, 41.03], [1.9, 4.02, 38.3], [0.04, 4.73, 35.06], [1.98, 6.54, 32.17], [-0.08, 15.76, 41.03], [0.48, 13.57, 38.3], [-1.63, 14.38, 35.29], [0.03, 15.27, 32.52], [4.19, 3.69, 41.03], [-3.07, 12.57, 38.3], [2.7, 2.06, 35.22], [3.94, 3.38, 32.31], [0.63, 2.69, 41.03], [1.19, 17.09, 38.3], [-0.69, 1.32, 35.2], [0.63, 2.55, 31.59], [2.77, 13.25, 41.03], [3.32, 11.06, 38.3], [1.37, 11.99, 35.12], [-5.04, 7.53, 31.3], [-0.79, 12.24, 41.03], [-0.23, 10.05, 38.3], [-1.91, 10.9, 35.16], [-1.48, 12.3, 31.36], [-4.35, 11.24, 41.03], [-3.79, 9.05, 38.3], [-5.81, 9.82, 35.67], [-4.13, 10.3, 32.67], [2.05, 9.73, 41.03], [2.61, 7.54, 38.3], [0.53, 8.19, 35.16], [2.1, 10.21, 32.68], [-1.5, 8.72, 41.03], [-0.94, 6.53, 38.3], [-2.97, 7.25, 35.14], [-0.68, 8.41, 31.28]], "largest_force_eV_per_A": 0.078}, "notes_on_the_results": {"warnings": ["Alone, the slab of SiGe has states deep in its gap, as a face that isn't fully reconstructed does. Its bare levels, the dipole and the work may therefore be far from a real surface's, and so may the line-up where the crystals hardly bond.", "The joined cell has rearranged, moving an atom of La in La by 1.6 Å, and another search could end elsewhere."]}, "run_times": ["structure search with the learned potential PET-MAD and D3 (200 atoms): 553 s on 16 vCPUs (AMD EPYC).", "r²SCAN+rVV10 potentials and edges of a bulk crystal in our DFT code (2 atoms): 3 s on 16 vCPUs (AMD EPYC).", "HSE06 band edges of a bulk crystal in our DFT code (2 atoms): 4 s on 16 vCPUs (AMD EPYC).", "r²SCAN+rVV10 relaxation of a slab in our DFT code, 2 runs (156 to 200 atoms): 194 to 2,561 s each on 16 vCPUs (AMD EPYC).", "r²SCAN+rVV10 single point of a slab in our DFT code, 2 runs (156 to 200 atoms): 190 to 334 s each on 60 vCPUs (AMD EPYC, Intel Xeon).", "r²SCAN+rVV10 relaxation of a slab in our DFT code, 2 runs (44 atoms): 479 to 1,035 s each on 16 vCPUs (AMD EPYC).", "r²SCAN+rVV10 single point of a slab in our DFT code (44 atoms): 213 s on 16 vCPUs (AMD EPYC)."]}